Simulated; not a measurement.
{"reaction": "SiH3OCH3 + AlH3 → SiH4 + AlH2(CH3O)", "what": "Exchange of ligands in the gas: CH3O on Si changes places with H on the Al of AlH3.", "about": "One reaction of two uncharged molecules in the gas. The first is a precursor for atomic layer or chemical vapour deposition, a fragment of one or the product of its earlier exchanges, and the other a co-reactant, etchant, by-product or radical that it may meet. Such reactions run where doses overlap, and are only analogues of those on a surface. The reaction was listed by rule, so the same pair may react faster in another way, and its molecules may never have been made. Each is taken as a monomer, though some, such as BH3 and many of Al's, dimerise. Formulas show which atoms are joined, and no multiple bonds.", "method": {"program": "PySCF 2.15.1, in Gaussian basis sets with density fitting. Elements beyond Kr have scalar-relativistic core potentials, and lighter ones no relativity.", "search": "The learned potential OrbMol-v2 searched each molecule's shapes, conformers and spins. It sought the path from random guesses with the bonds half made, and by drawing the free molecules together, and followed each saddle down on both sides. Isomers of one complex are taken to interconvert freely.", "structures": "The lowest few forms of each molecule and the lowest path's saddles were relaxed in ωB97X-D3(BJ), in def2-TZVP with def2-SVP on C and H. So were that path's intermediates, and the reactants' complex and the deepest one where the potential binds them by over 34 kJ/mol, in one whole spin. That functional also gave the harmonic vibrations (by finite differences), the dipoles, the Mayer bond orders and the Hirshfeld charges, whose free atoms are spherical, spin-restricted Hartree–Fock ones.", "energies": "Single points on those structures in def2-TZVPD, with no counterpoise correction. ωB97M-V is the main method, and each molecule has the spin that is lowest in it. Open shells are unrestricted, and so is a singlet saddle, pair's complex or molecule with a partly filled d shell, where ωB97X-D3(BJ) finds that lower. Those states were tested for stability only in that functional, from which the others start. The d⁰ molecules of Cr, Ru and Os were tested too, unless a doubt says otherwise, but are taken as open shells only where all four functionals prefer that by 8 kJ/mol or more, since exact exchange favours it. Other singlet molecules are restricted and untested. r²SCAN has no exact exchange, and usually puts barriers too low. Spin–orbit coupling is left out, but for the levels of free O, OH and halogen atoms, which are from separate first-order PBE0 runs in our DFT code.", "CCSD(T)": "On restricted Hartree–Fock orbitals with a frozen core, in def2-TZVPP, plus MP2's change on going to def2-QZVPP. It isn't extrapolated to a complete basis. Transition metals' outer s and p shells, and the d shells of Ga to Br and In to I, are correlated in these valence bases with no counterpoise correction, which overbinds their saddles and complexes (by up to 26 kJ/mol, or 39%, in a few tests in MP2).", "thermal_terms": "Ideal gases at 1 bar, of rigid rotors with unscaled harmonic vibrations, each in one conformer. The entropy of modes under about 100 cm⁻¹ is damped by Grimme's formula. All the methods share these terms.", "rates": "Transition-state theory from the free reactants over each saddle, with Eckart's tunnelling. That is in series with their meeting, as hard spheres 5 Å across, and with the products' parting, by detailed balance with such a meeting (or for a single product, with its falling apart at kT/h). They're forward rates, in the limit of high pressure, with any complex in a steady state. An error of 10 kJ/mol changes one eightfold at 300 °C. The shared entropies' error can be tenfold too, and isn't in the spread."}, "known_errors": ["Against measurements on small molecules, ωB97M-V missed three of our five marks. Its reaction enthalpies are off by 7 kJ/mol on average (8%) in 27 cases with no transition metal, which passed, and by 20 (24%) in 14 with one, which missed. Its 16 rates of abstraction are off threefold on average, which passed. Its 12 other rates are off twentyfold, and their changes between like cases by 106%, which missed. The worst are its only two of transition metals: Ti(NMe2)4 with NH3 is ten million times too slow, for no known reason, and Fe(CO)4 with H2, which changes spin, 20,000 times too fast. Its 20 activation energies are off by 7 kJ/mol (42%), which missed. In that order CCSD(T), which lacks that Ti case, is off by 6%, 16%, elevenfold, eightfold and 21%. Four more cases have no calculated rate. Nearly all the rates are of silanes and germanes, and none is of Mo, W, Ru, Rh or Ir, nor of an exchange between centres, a silylation, an addition to an oxo or a transfer of O.", "In 47 random cases with a rate, most of them small, a separate search from other random starts gave one over ten times higher in 1 (2%), by 300,000 times, and over ten times lower in 2.", "DFT refines only the potential's lowest saddle for a stage, unless that fails. "], "molecules": {"SiH3OCH3": {"spin": "singlet", "reacting_bonds": ["Si–O 1.65 Å, order 1.13"], "charges_e": ["Si +0.38"], "dipole_D": 1.22, "symmetry_number": 1}, "AlH3": {"spin": "singlet", "reacting_bonds": ["Al–H 1.59 Å, order 0.95"], "charges_e": ["Al +0.49"], "dipole_D": 0.0, "symmetry_number": 6}, "SiH4": {"spin": "singlet", "reacting_bonds": ["Si–H 1.48 Å, order 0.96"], "charges_e": ["Si +0.29"], "dipole_D": 0.0, "symmetry_number": 12}, "AlH2(CH3O)": {"spin": "singlet", "reacting_bonds": ["Al–O 1.69 Å, order 1.17"], "charges_e": ["Al +0.56"], "dipole_D": 1.04, "symmetry_number": 1}}, "reaction_enthalpy_at_298_K_kJ_mol": {"ωB97M-V": -53.3, "PW6B95-D3(BJ)": -55.3, "PBE0-D3(BJ)": -54.6, "r²SCAN-D4": -57.9, "CCSD(T)": -54.7, "range": "4.6 kJ/mol, 8% of their mean size", "signs": "agree"}, "of_which_zero_point_kJ_mol": 2.4, "reaction_entropy_at_298_K_J_mol_K": -4.0, "ωB97M-V_reaction_free_energy_at_1_bar_kJ_mol": {"100 °C": -51.9, "200 °C": -51.7, "300 °C": -51.4, "400 °C": -51.2}, "paths": [{"whole_spin": "singlet", "tries": 192, "path": "The lowest found. A lower one may exist.", "stages": [{"saddle_between": "the reactants' complex and the products' complex, by descents in DFT", "imaginary_mode_cm-1": "217i", "enthalpy_over_the_free_reactants_at_298_K_kJ_mol": {"ωB97M-V": -45.1, "PW6B95-D3(BJ)": -53.5, "PBE0-D3(BJ)": -54.7, "r²SCAN-D4": -56.7, "CCSD(T)": -44.7, "range": "12.0 kJ/mol, 24% of their mean size", "signs": "agree"}, "of_which_zero_point_kJ_mol": 12.7, "entropy_at_298_K_J_mol_K": -152.2, "parting": ["Si–O 1.91 Å, order 0.54", "Al–H 1.74 Å, order 0.41"], "forming": ["Si–H 1.65 Å, order 0.55", "Al–O 1.80 Å, order 0.69"], "other_bonds_between_the_two": ["Si–Al 2.76 Å, order 0.21"], "charge_on_the_first_reactants_atoms_e": -0.02, "structure_Å": "C 0.00 0.00 0.00; H -0.18 -0.20 -1.07; H 0.87 -0.60 0.33; H 0.22 1.07 0.14; O -1.14 -0.38 0.76; Si -1.05 -0.70 2.64; H -0.63 0.69 2.97; H 0.09 -1.62 2.33; H -1.50 -1.27 3.95; Al -2.91 -0.06 0.70; H -3.30 1.47 0.72; H -2.67 -0.64 2.32; H -3.74 -1.15 -0.09"}], "lowest_complexes_found": [{"what": "the reactants' complex", "enthalpy_over_the_free_reactants_at_298_K_kJ_mol": {"ωB97M-V": -87.9, "PW6B95-D3(BJ)": -88.1, "PBE0-D3(BJ)": -88.1, "r²SCAN-D4": -90.5, "range": "2.6 kJ/mol, 3% of their mean size", "signs": "agree"}, "entropy_at_298_K_J_mol_K": -138.2, "parting": ["Si–O 1.70 Å, order 0.88", "Al–H 1.61 Å, order 0.89"], "forming": ["Si–H 2.75 Å, order 0.07", "Al–O 1.96 Å, order 0.44"], "charge_on_the_first_reactants_atoms_e": 0.25}]}], "rates": {"°C": [100, 200, 300, 400], "log10_rate_constant_cm3_per_molecule_and_s": {"ωB97M-V": [-9.3, -9.6, -10.0, -10.5], "PW6B95-D3(BJ)": [-9.3, -9.3, -9.5, -9.9], "PBE0-D3(BJ)": [-9.3, -9.3, -9.5, -9.8], "r²SCAN-D4": [-9.3, -9.3, -9.4, -9.7], "CCSD(T)": [-9.3, -9.6, -10.1, -10.5], "range": [0.0, 0.3, 0.7, 0.8]}, "ωB97M-V_log10_chance_per_collision": [0.0, -0.3, -0.8, -1.3], "ωB97M-V_limited_at_300_°C_by": "a saddle", "ωB97M-V_tunnelling_factor_at_the_highest_saddle": [1.0, 1.0, 1.0, 1.0]}, "doubts": ["Some of these results are doubtful; see the notes after them."], "notes_on_the_results": {"doubts": ["Its highest saddle lies below the free reactants in electronic energy, where transition-state theory overstates the rate. No barrier was sought on the way into the complex before it."]}, "run_times": ["search over shapes, conformers and spins, with the learned potential OrbMol-v2, 4 runs (4 to 9 atoms): 13 to 20 s each on 4 vCPUs (AMD EPYC, Intel Xeon).", "ωB97X-D3(BJ) relaxations and vibrations, and single points in four functionals, in PySCF, 4 runs (4 to 9 atoms): 15 to 119 s each on 4 vCPUs (AMD EPYC, Intel Xeon).", "search for a reaction's path, with the learned potential OrbMol-v2, 2 runs (13 atoms): 180 to 490 s each on 16 vCPUs (AMD EPYC, Intel Xeon).", "ωB97X-D3(BJ) saddle search and vibrations, and single points in four functionals, in PySCF (13 atoms): 465 s on 8 vCPUs (AMD EPYC).", "ωB97X-D3(BJ) relaxation of a complex, its vibrations, and single points in four functionals, in PySCF (13 atoms): 223 s on 8 vCPUs (AMD EPYC).", "CCSD(T) in a triple-zeta basis, and MP2 in that and a quadruple-zeta one, in PySCF (13 atoms): 509 s on 8 vCPUs (Intel Xeon).", "CCSD(T) in a triple-zeta basis, and MP2 in that and a quadruple-zeta one, in PySCF, 4 runs (4 to 9 atoms): 7 to 126 s each on 4 vCPUs (AMD EPYC, Intel Xeon)."]}